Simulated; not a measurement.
{"formula": "Zr2Mn2Sn", "space_group": "Cmmm", "property": "plasma frequency and Fermi velocity", "method": {"name": "r²SCAN", "program": "The DFT code and BoltzTraP2 26.3.1", "known_error": "In our tests on 28 metals, its plasma frequencies missed the measured ones by 13% in the median and were mostly too high, most of all in the magnets Fe and FeSn, at 1.7 and 2.6 times the measured."}, "notes": ["BoltzTraP2 interpolated the bands from 774 irreducible k-points. The sums over the Fermi surface are at 300 K, without spin–orbit coupling, averaged over magnetic domains. The plasma frequency is Drude's, unscreened. All electrons are taken to have one mean free path λ, which isn't calculated. Correlations that make electrons heavier are left out.", "These are the figures of the magnetic order that is given, and can change much with that order.", "The remaining notes are on the crystal's structure and ground state.", "r²SCAN can give a metal moments that are too large, or that the real one lacks, and can choose the wrong order.", "r²SCAN's large moments on Mn made several metals' volumes over 5% too large in our tests."], "caution": "The crystal's structure or ground state is in some doubt; see the notes after the results.", "values": {"plasma_frequency_eV": 2.8, "rms_fermi_velocity_1e5_m_per_s": 2.8, "resistivity_times_mean_free_path_1e-16_ohm_m2": 19.8, "lowest_plasma_frequency_eV": 1.91, "highest_plasma_frequency_eV": 3.88, "resistivity_times_mean_free_path_along_best_axis_1e-16_ohm_m2": 12.5, "resistivity_times_mean_free_path_along_worst_axis_1e-16_ohm_m2": 32.0}, "structure": {"cell": {"a": 4.288, "b": 14.003, "c": 3.235}, "sites": [["Zr", "4i", 0, 0.1201, 0], ["Mn", "4j", 0, 0.2977, 0.5], ["Sn", "2c", 0.5, 0, 0.5]], "relaxed_in": "r²SCAN", "starting_structure": "a guess, made by putting other elements into a structure that a learned potential had relaxed, and scaling its cell"}, "ground_state": {"method": "r²SCAN", "program": "dft", "energy_above_hull_meV_per_atom": 179, "magnetic_order": "antiferromagnetic"}, "notes_on_the_results": {"notes": ["The plasma frequency is 3.88 eV along c, 2.20 along a and 1.91 along b, with a root mean square of 2.80. On their own k-mesh, these sums have 0.74 states per eV and atom at the Fermi level.", "The resistivity times λ is 12.5 × 10⁻¹⁶ Ω m² along c, 25.1 along a and 32.0 along b, with a harmonic mean of 19.8.", "The remaining notes are on the crystal's structure and ground state.", "Another structure of this formula, one built by analogy in space group P4/mbm, lies 69 meV per atom below the crystal.", "In its magnetic order, a distortion strains the crystal by up to 1.3% and shifts atoms by up to 0.06 Å, which is averaged out in the structure that is given."]}, "run_times": {"this_property": ["r²SCAN single point with band energies, 6 runs (10 atoms, 462 k-points, spin-polarised): from 21 s (bands at 113 k-points) to 54 s (bands at 320 k-points) on 16 vCPUs (AMD EPYC), summing to 3.7 min.", "BoltzTraP2, band interpolation and Boltzmann transport, 3 runs (10 atoms): from 5 s (16 bands, 113 irreducible k-points) to 8 s (18 bands, 774 irreducible k-points) on 4 vCPUs (AMD EPYC), summing to 18 s.", "Together these used 60 vCPU-minutes."]}}